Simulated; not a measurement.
{"subject": "Diffusion of S in place of Ru, with one Ru vacancy, along the Σ3 (111)[1-10] symmetric tilt boundary of RuAl (CsCl type)", "series": ["Vacancies, alone or with a guest, diffusing along the Σ3 (111)[1-10] symmetric tilt boundary of RuAl (CsCl type), in which the moving element changes", "Diffusion of S in place of Ru, with one Ru vacancy, along grain boundaries of RuAl (CsCl type), in which the boundary changes"], "method": "Plane-wave PAW r²SCAN, at a cutoff of 450 eV, with no spin–orbit coupling, zero-point energy, tunnelling or entropy. The periodic cell has 112 sites and one defect, 8.4 Å from its images. Its size is fixed, as are the atoms at its second boundary, 12.5 Å away. The perfect crystal's cell has 128 sites, and meshes that are about as dense. The perfect crystal's lowest form was also relaxed in r²SCAN in a cell of 432 sites. That changes its lowest energy by -0.22 eV in r²SCAN, and the segregation energies count from there. PBEsol and RPBE take r²SCAN's change. The perfect crystal's barriers are still the smaller cell's. A learned potential proposed the defect's forms and the hops between them, some of several atoms at once, within about 4.5 Å of the boundary. An optimiser of ours then relaxed on r²SCAN's forces the forms that might be lowest, and the forms and saddles of the lowest routes, aiming at 0.03 eV/Å, on 6 k-points and with a Gaussian smearing of 0.25 eV. Those runs had no spin. It passed by those of the host's hops that the potential, corrected by the case's DFT results, put about 0.3 eV or more under their route's top. Hops in which atoms pass from site to site in a ring round the cell, or that take an antisite about half its width from the rest of the defect, were left out. Each relaxed hop was traced from end to end, in steps that move no atom by more than about 1 Å, so a short one may have no points but its ends and its top. No frequencies were calculated. Each energy is a single point on 39 k-points, with a search for lower electronic states, extrapolated from a smearing of 0.15 eV. There the program solves a few k-points and interpolates to the rest, and the search's trials take a coarser mesh. The other methods are such single points on r²SCAN's deciding structures, on 39 k-points, scaled to their own volume of RuAl: PBEsol (360 eV, lengths × 0.9975) and RPBE (360 eV, lengths × 1.0131). Lengths, charges and moments are r²SCAN's. A route is a chain of hops that carries S on without end, at least partly along the named direction, and its migration barrier is its highest point over that defect's lowest form. A guest and its vacancy or extra atom travel together, within about half the cell's width, so routes on which they part are left out. Of the host's atoms only Ru was sent from site to site, so forms and routes with antisites weren't sought, though any that turned up count. They could raise or lower the barrier. Each migration barrier counts from the lowest state in its own cell, so where the boundary binds the mover it can have a higher one than the crystal and still carry more.", "known_errors": "In random cases without a gap, a second search, twice as hard and on another potential, changed the easiest direction's value by 0.03 eV on average (2% of the mean value), and by over 0.1 eV in 4 of 32, and the other direction's by 0.02 eV on average (1% of the mean value), and by over 0.1 eV in 3 of 32. In tests, mostly of metals' grain boundaries, a new search in a cell of about twice the area changed the easiest direction's value by 0.15 eV on average (8% of the mean value), and by over 0.1 eV in 7 of 12, and the other direction's by 0.13 eV on average (6% of the mean value), and by over 0.1 eV in 3 of 11. One ordered boundary or interface at 0 K isn't a real one, which is more disordered and has many routes. ", "lab_check": "Too few measurements could be compared to pass or fail our migration barriers in conducting compounds. The mean error of r²SCAN was 1.56 eV for 3 loosely measured activation energies of guests in films of TiN (205% of their size, with all of ours too high). Such measurements disagree widely, and a film may have open gaps between its grains.", "clean_boundary": {"method": "r²SCAN", "crystal": "CsCl type", "sigma": 3, "disorientation_deg": 60.0, "energy_J_m2": 1.557, "excess_volume_A": 0.43, "roomiest_hole_radius_A": 2.08, "roomiest_hole_radius_in_the_bulk_A": 1.67, "repeat_in_coincidence_cells": 1, "found_by": "A search of 1,140 trials on interatomic potentials, ranked by the learned PET-MAD, varied the grains' slide, the boundary's number of atoms and its repeat, at the crystal's composition. r²SCAN relaxed the lowest candidates, and this is the lowest of those that ended soundly, or the simplest that ties with it."}, "doubts": ["Some of these results are doubtful; see the notes after them."], "in_the_perfect_crystal": [{"defect": "S in place of Ru, with one Ru vacancy", "searched": {"PET-MAD": {"starts": 22, "forms": 6, "paths": 66}, "r²SCAN": {"forms": 5, "paths": 2, "further_tops_looked_at": 7}}, "forms": [{"form": "A", "S": {"neighbours_A": {"Ru": [2.27, 2.31, 2.39, 2.4, 2.42, 2.43]}, "next_atom_beyond_those_A": 2.86, "Voronoi_volume_A3": 13.4, "from_the_nearest_Ru_site_A": 2.28, "Bader_charge_e": -0.65}, "antisites": ["Al on Ru, 3.0 Å from the empty site", "S on Al, 2.6 Å from the empty site"], "element_of_the_empty_site": "Ru", "emptiest_Ru_site_before_it_was_emptied": {"neighbours_A": {"Al": [2.58, 2.58, 2.58, 2.58, 2.58, 2.58, 2.58, 2.58], "Ru": [2.98, 2.98, 2.98, 2.98, 2.98, 2.98]}, "next_atom_beyond_those_A": 4.22, "Voronoi_volume_A3": 13.3}, "nearest_atom_to_that_site_now_A": 2.59, "S_to_that_A": 2.82, "host_atoms_well_off_their_sites": 1, "over_the_lowest_form_eV": {"r²SCAN": 0.0}}, {"form": "B", "S": {"neighbours_A": {"Ru": [2.28, 2.34, 2.34, 2.36, 2.48, 2.48]}, "next_atom_beyond_those_A": 2.82, "Voronoi_volume_A3": 13.2, "from_the_nearest_Ru_site_A": 2.34, "Bader_charge_e": -0.66}, "antisites": ["Al on Ru, 4.2 Å from the empty site", "S on Al, 2.6 Å from the empty site"], "element_of_the_empty_site": "Ru", "emptiest_Ru_site_before_it_was_emptied": {"neighbours_A": {"Al": [2.58, 2.58, 2.58, 2.58, 2.58, 2.58, 2.58, 2.58], "Ru": [2.98, 2.98, 2.98, 2.98, 2.98, 2.98]}, "next_atom_beyond_those_A": 4.22, "Voronoi_volume_A3": 13.3}, "nearest_atom_to_that_site_now_A": 0.03, "S_to_that_A": 2.84, "host_atoms_well_off_their_sites": 1, "over_the_lowest_form_eV": {"r²SCAN": 0.24}}, {"form": "C", "S": {"neighbours_A": {"Al": [2.32, 2.59, 2.59, 2.69, 2.86, 2.94, 2.95], "Ru": [2.51, 2.58, 2.59]}, "next_atom_beyond_those_A": 3.23, "Voronoi_volume_A3": 14.3, "from_the_nearest_Ru_site_A": 0.6, "Bader_charge_e": -1.22}, "emptiest_Ru_site_before_it_was_emptied": {"neighbours_A": {"Al": [2.58, 2.58, 2.58, 2.58, 2.58, 2.58, 2.58, 2.58], "Ru": [2.98, 2.98, 2.98, 2.98, 2.98, 2.98]}, "next_atom_beyond_those_A": 4.22, "Voronoi_volume_A3": 13.3}, "nearest_atom_to_that_site_now_A": 2.47, "S_to_that_A": 4.32, "over_the_lowest_form_eV": {"r²SCAN": 0.98}}], "main_hops": [{"hop": 1, "between_forms": ["B", "C"], "atoms_that_move_A": [["S", 2.98], ["Al", 2.57]], "S_at_the_top": {"neighbours_A": {"Ru": [2.31, 2.43, 2.43], "Al": [2.35, 2.57, 2.58, 2.68]}, "next_atom_beyond_those_A": 3.14, "Voronoi_volume_A3": 14.7, "Bader_charge_e": -1.11}, "top_over_its_two_ends_eV": {"r²SCAN": [1.44, 0.71]}, "top_over_the_lowest_form_eV": {"r²SCAN": 1.68}}, {"hop": 2, "between_forms": ["A", "A"], "atoms_that_move_A": [["Al", 3.36]], "Al_at_the_top": {"neighbours_A": {"S": [2.31], "Al": [2.47, 2.47, 2.65], "Ru": [2.89, 2.9, 2.9, 2.9]}, "next_atom_beyond_those_A": 3.53, "Voronoi_volume_A3": 18.1, "Bader_charge_e": 0.52, "moment_muB": 0.01}, "top_over_its_two_ends_eV": {"r²SCAN": [2.17, 2.17]}, "top_over_the_lowest_form_eV": {"r²SCAN": 2.17}}], "lowest_route_in_any_direction": {"hops_in_a_repeat": 9, "repeat_A": 2.99, "highest_hop": 2, "migration_barrier_eV": {"r²SCAN": 2.17, "PBEsol": 2.06, "RPBE": 1.96}}}], "at_the_boundary": [{"defect": "S in place of Ru, with one Ru vacancy", "searched": {"PET-MAD": {"starts": 50, "forms": 45, "paths": 248}, "r²SCAN": {"forms": 8, "paths": 6, "further_tops_looked_at": 9}}, "forms": [{"form": "A", "S": {"height_A": 1.38, "neighbours_A": {"Al": [2.46, 2.64, 2.64, 2.64, 3.04, 3.04, 3.04], "Ru": [2.64, 2.64, 2.64]}, "next_atom_beyond_those_A": 3.96, "Voronoi_volume_A3": 17.8, "from_the_nearest_Ru_site_A": 0.22, "Bader_charge_e": -1.25}, "emptiest_Ru_site_before_it_was_emptied": {"height_A": 1.16, "neighbours_A": {"Ru": [2.32, 2.83, 2.83, 2.83], "Al": [2.56, 2.56, 2.56, 2.6, 2.7, 2.7, 2.7]}, "next_atom_beyond_those_A": 3.96, "Voronoi_volume_A3": 13.6}, "nearest_atom_to_that_site_now_A": 2.43, "S_to_that_A": 2.54, "over_the_lowest_form_eV": {"r²SCAN": 0.0}}, {"form": "B", "S": {"height_A": 1.34, "neighbours_A": {"Ru": [2.3, 2.62, 2.63, 2.64], "Al": [2.49, 2.63, 2.65, 2.65, 2.8, 2.81, 2.82]}, "next_atom_beyond_those_A": 3.94, "Voronoi_volume_A3": 13.4, "from_the_nearest_Ru_site_A": 0.18, "Bader_charge_e": -1.22}, "emptiest_Ru_site_before_it_was_emptied": {"height_A": 1.16, "neighbours_A": {"Ru": [2.32, 2.83, 2.83, 2.83], "Al": [2.56, 2.56, 2.56, 2.6, 2.7, 2.7, 2.7]}, "next_atom_beyond_those_A": 3.96, "Voronoi_volume_A3": 13.6}, "nearest_atom_to_that_site_now_A": 1.83, "S_to_that_A": 4.9, "over_the_lowest_form_eV": {"r²SCAN": 0.58}}, {"form": "C", "S": {"height_A": 1.29, "neighbours_A": {"Ru": [2.27, 2.55, 2.55], "Al": [2.43, 2.53, 2.74, 2.74, 2.75, 2.75]}, "next_atom_beyond_those_A": 3.12, "Voronoi_volume_A3": 14.1, "from_the_nearest_Ru_site_A": 0.35, "Bader_charge_e": -1.36}, "emptiest_Ru_site_before_it_was_emptied": {"height_A": 2.61, "neighbours_A": {"Al": [2.52, 2.52, 2.52, 2.61, 2.69, 2.69, 2.69, 2.76], "Ru": [2.83, 2.83, 2.83, 3.08, 3.08, 3.08]}, "next_atom_beyond_those_A": 4.22, "Voronoi_volume_A3": 13.5}, "nearest_atom_to_that_site_now_A": 2.52, "S_to_that_A": 3.06, "over_the_lowest_form_eV": {"r²SCAN": 0.8}}, {"form": "D", "S": {"height_A": 1.31, "neighbours_A": {"Al": [2.33, 2.56, 2.59, 2.7], "Ru": [2.37, 2.39, 2.45]}, "next_atom_beyond_those_A": 3.08, "Voronoi_volume_A3": 14.2, "from_the_nearest_Ru_site_A": 1.05, "Bader_charge_e": -1.24}, "emptiest_Ru_site_before_it_was_emptied": {"height_A": 1.16, "neighbours_A": {"Ru": [2.32, 2.83, 2.83, 2.83], "Al": [2.56, 2.56, 2.56, 2.6, 2.7, 2.7, 2.7]}, "next_atom_beyond_those_A": 3.96, "Voronoi_volume_A3": 13.6}, "nearest_atom_to_that_site_now_A": 1.23, "S_to_that_A": 3.38, "host_atoms_well_off_their_sites": 1, "over_the_lowest_form_eV": {"r²SCAN": 1.05}}, {"form": "E", "S": {"height_A": 0.72, "neighbours_A": {"Al": [2.21, 2.23], "Ru": [2.26, 2.35]}, "next_atom_beyond_those_A": 2.62, "Voronoi_volume_A3": 14.3, "from_the_nearest_Ru_site_A": 1.5, "Bader_charge_e": -1.39}, "emptiest_Ru_site_before_it_was_emptied": {"height_A": 1.16, "neighbours_A": {"Ru": [2.32, 2.83, 2.83, 2.83], "Al": [2.56, 2.56, 2.56, 2.6, 2.7, 2.7, 2.7]}, "next_atom_beyond_those_A": 3.96, "Voronoi_volume_A3": 13.6}, "nearest_atom_to_that_site_now_A": 2.12, "S_to_that_A": 3.36, "over_the_lowest_form_eV": {"r²SCAN": 1.53}}], "main_hops": [{"hop": 1, "between_forms": ["E", "B"], "atoms_that_move_A": [["S", 1.56]], "S_at_the_top": {"height_A": 0.81, "neighbours_A": {"Ru": [2.21, 2.34], "Al": [2.23, 2.29]}, "next_atom_beyond_those_A": 2.77, "Voronoi_volume_A3": 14.5, "Bader_charge_e": -1.37}, "top_over_its_two_ends_eV": {"r²SCAN": [0.03, 0.98]}, "top_over_the_lowest_form_eV": {"r²SCAN": 1.56}}, {"hop": 2, "between_forms": ["B", "one that isn't listed"], "atoms_that_move_A": [["Ru", 2.79]], "Ru_at_the_top": {"height_A": 1.76, "neighbours_A": {"Al": [2.38, 2.38, 2.45, 2.49], "Ru": [2.56]}, "next_atom_beyond_those_A": 3.03, "Voronoi_volume_A3": 16.6, "Bader_charge_e": -1.52}, "top_over_the_lowest_form_eV": {"r²SCAN": 2.31}}, {"hop": 3, "between_forms": ["D", "C"], "atoms_that_move_A": [["Ru", 2.74], ["Al", 1.31]], "Ru_at_the_top": {"height_A": 1.83, "neighbours_A": {"Al": [2.35, 2.35, 2.38, 2.45, 2.53]}, "next_atom_beyond_those_A": 2.9, "Voronoi_volume_A3": 15.9, "Bader_charge_e": -2.13}, "top_over_its_two_ends_eV": {"r²SCAN": [1.39, 1.65]}, "top_over_the_lowest_form_eV": {"r²SCAN": 2.44}}], "lowest_route_along_[1-10]": {"hops_in_a_repeat": 12, "repeat_A": {"[1-10]": 2.11, "[11-2]": 3.65}, "highest_hop": 3, "migration_barrier_eV": {"r²SCAN": 2.44, "PBEsol": 2.3, "RPBE": 2.2}}, "lowest_route_along_[11-2]": {"hops_in_a_repeat": 12, "repeat_A": {"[1-10]": 2.11, "[11-2]": 3.65}, "highest_hop": 3, "migration_barrier_eV": {"r²SCAN": 2.44, "PBEsol": 2.3, "RPBE": 2.2}}}], "result": {"in the perfect crystal": {"migration_barrier_eV": {"r²SCAN": 2.17, "PBEsol": 2.06, "RPBE": 1.96}}, "along [1-10]": {"migration_barrier_eV": {"r²SCAN": 2.44, "PBEsol": 2.3, "RPBE": 2.2}}, "along [11-2]": {"migration_barrier_eV": {"r²SCAN": 2.44, "PBEsol": 2.3, "RPBE": 2.2}}, "segregation_energy_eV_negative_if_bound": {"r²SCAN": -1.45, "PBEsol": -1.38, "RPBE": -1.4}, "easiest_top_over_the_lowest_state_in_the_perfect_crystal_eV": {"r²SCAN": 0.99, "PBEsol": 0.92, "RPBE": 0.79}, "easiest_direction_less_the_perfect_crystal_eV": {"r²SCAN": 0.27, "PBEsol": 0.24, "RPBE": 0.24}, "agreement": "The methods agree on the sign. In r²SCAN, PBEsol and RPBE the migration barrier is higher along the boundary. They span 0.03 eV, or 11% of the largest.", "with_the_segregation_energy_counted": {"about": "That difference plus the segregation energy is the change in the activation energy of the flux that this defect carries, while it's dilute and in equilibrium with the perfect crystal. A strongly bound one soon fills its sites, and then gains less. Another defect may carry more.", "easiest_direction_less_the_perfect_crystal_eV": {"r²SCAN": -1.17, "PBEsol": -1.14, "RPBE": -1.17}, "agreement": "The methods agree on the sign. In r²SCAN, PBEsol and RPBE that flux has a lower activation energy along the boundary. They span 0.03 eV, or 3% of the largest."}, "log10_rates": {"about": "The common logarithm of (kT/h) exp(−E/kT), per second, with that migration barrier as E. The prefactor is assumed, and entropies and correlation are left out, so it may be off by a few powers of ten. It's for a defect that is already there.", "at_100_C": {"easiest direction": {"r²SCAN": -20.1, "PBEsol": -18.2, "RPBE": -16.8, "spread": 3.3}, "perfect crystal": {"r²SCAN": -16.4, "PBEsol": -14.9, "RPBE": -13.6, "spread": 2.8}}, "at_400_C": {"easiest direction": {"r²SCAN": -5.1, "PBEsol": -4.1, "RPBE": -3.3, "spread": 1.8}, "perfect crystal": {"r²SCAN": -3.1, "PBEsol": -2.3, "RPBE": -1.5, "spread": 1.6}}}}, "structures": {"of": "S in place of Ru, with one Ru vacancy, at the boundary, relaxed in r²SCAN", "cell_A": [[8.4373, 0.0, 0.0], [4.2186, 7.3069, 0.0], [0.0, 0.0, 24.9677]], "boundary_at_z_A": 12.48, "symbols": "Al Al Al Al Al Al Al Al Al Al Al Al Ru Ru Ru Ru Ru Ru Ru Ru Al Al Al Al Al Al Al Al Al Al Al Al Al Al Al Al Al Al Al Al Al Al Al Al Al Al Al Al Al Al Al Al Al Al Al Al Al Al Al Al Al Al Al Al Ru Ru Ru Ru Ru Ru Ru Ru Ru Ru Ru Ru Ru Ru Ru Ru Ru Ru Ru Ru Ru Ru Ru Ru Ru Ru Ru Ru Ru Ru Ru Ru Ru Ru Ru Ru Ru Ru Ru Ru Ru Ru Ru Ru Ru Ru S", "lowest_form_A": [[4.22, 1.22, 0.0], [2.11, 2.44, 1.96], [2.11, 2.44, 23.01], [6.33, 4.87, 0.0], [4.22, 6.09, 1.96], [4.22, 6.09, 23.01], [8.44, 1.22, 0.0], [6.33, 2.44, 1.96], [6.33, 2.44, 23.01], [10.55, 4.87, 0.0], [8.44, 6.09, 1.96], [8.44, 6.09, 23.01], [2.11, 0.0, 1.16], [2.11, 0.0, 23.81], [4.22, 3.65, 1.16], [4.22, 3.65, 23.81], [6.33, 0.0, 1.16], [6.33, 0.0, 23.81], [8.44, 3.65, 1.16], [8.44, 3.65, 23.81], [2.11, 0.0, 3.73], [4.22, 1.22, 5.35], [2.11, 2.44, 7.12], [2.11, 0.0, 8.64], [4.33, 1.28, 10.46], [2.11, 2.7, 12.52], [4.14, 1.17, 14.45], [2.11, 0.0, 16.07], [2.11, 2.43, 17.86], [4.22, 1.22, 19.61], [2.11, -0.0, 21.2], [4.22, 3.65, 3.76], [6.33, 4.86, 5.35], [4.21, 6.09, 7.12], [4.21, 3.66, 8.77], [6.33, 4.75, 10.46], [4.0, 5.96, 12.52], [6.33, 4.97, 14.46], [4.23, 3.65, 16.28], [4.22, 6.09, 17.86], [6.33, 4.88, 19.61], [4.22, 3.65, 21.22], [6.33, -0.0, 3.76], [8.43, 1.22, 5.35], [6.33, 2.44, 7.09], [6.33, -0.01, 8.77], [8.33, 1.28, 10.46], [6.33, 2.44, 12.39], [8.52, 1.17, 14.46], [6.33, 0.01, 16.28], [6.33, 2.44, 17.84], [8.44, 1.22, 19.61], [6.33, 0.0, 21.22], [8.44, 3.65, 3.76], [10.55, 4.87, 5.38], [8.44, 6.09, 7.12], [8.44, 3.66, 8.77], [10.55, 4.87, 10.54], [8.66, 5.96, 12.52], [10.55, 4.87, 14.52], [8.43, 3.65, 16.28], [8.43, 6.09, 17.86], [10.55, 4.87, 19.63], [8.43, 3.65, 21.22], [4.22, 1.22, 2.61], [2.11, 2.44, 4.49], [2.11, 0.0, 6.2], [4.2, 1.21, 7.97], [2.11, 2.34, 9.87], [2.11, 2.46, 15.11], [4.2, 1.21, 16.97], [2.11, 0.0, 18.69], [2.11, 2.43, 20.48], [4.22, 1.22, 22.35], [6.33, 4.87, 2.61], [4.22, 6.09, 4.49], [4.21, 3.66, 6.25], [6.33, 4.89, 7.97], [4.31, 6.14, 9.87], [4.24, 3.64, 11.38], [4.26, 3.63, 13.72], [4.2, 6.08, 15.11], [6.33, 4.89, 16.97], [4.22, 3.65, 18.74], [4.22, 6.09, 20.48], [6.33, 4.87, 22.35], [8.44, 1.22, 2.61], [6.33, 2.44, 4.48], [6.33, -0.01, 6.25], [8.45, 1.21, 7.97], [6.33, 2.44, 9.7], [6.33, 0.02, 11.38], [6.33, 0.05, 13.72], [6.33, 2.44, 15.07], [8.46, 1.21, 16.97], [6.33, 0.0, 18.74], [6.33, 2.44, 20.48], [8.44, 1.22, 22.35], [10.55, 4.87, 2.62], [8.44, 6.09, 4.49], [8.44, 3.66, 6.26], [10.55, 4.87, 8.06], [8.35, 6.14, 9.87], [8.42, 3.64, 11.38], [8.39, 3.63, 13.72], [8.46, 6.08, 15.11], [10.55, 4.87, 17.03], [8.44, 3.65, 18.74], [8.44, 6.09, 20.48], [10.55, 4.87, 22.35], [2.11, 0.0, 11.1]], "top_of_the_easiest_route_A": [[4.22, 1.22, 0.0], [2.11, 2.44, 1.96], [2.11, 2.44, 23.01], [6.33, 4.87, 0.0], [4.22, 6.09, 1.96], [4.22, 6.09, 23.01], [8.44, 1.22, 0.0], [6.33, 2.44, 1.96], [6.33, 2.44, 23.01], [10.55, 4.87, 0.0], [8.44, 6.09, 1.96], [8.44, 6.09, 23.01], [2.11, 0.0, 1.16], [2.11, 0.0, 23.81], [4.22, 3.65, 1.16], [4.22, 3.65, 23.81], [6.33, 0.0, 1.16], [6.33, 0.0, 23.81], [8.44, 3.65, 1.16], [8.44, 3.65, 23.81], [2.1, 0.02, 3.76], [4.21, 1.24, 5.39], [2.11, 2.48, 7.07], [2.08, 0.1, 8.74], [4.29, 1.1, 10.62], [2.16, 2.29, 12.65], [4.15, 1.2, 14.41], [2.14, -0.08, 16.1], [2.12, 2.39, 17.85], [4.22, 1.19, 19.6], [2.12, -0.03, 21.2], [4.22, 3.68, 3.74], [6.32, 4.9, 5.37], [4.19, 6.14, 7.11], [4.35, 3.77, 8.63], [5.47, 4.31, 11.13], [4.05, 6.04, 12.64], [6.29, 4.8, 14.38], [4.24, 3.58, 16.06], [4.23, 6.04, 17.85], [6.33, 4.84, 19.59], [4.23, 3.63, 21.19], [6.32, 0.02, 3.78], [8.43, 1.25, 5.37], [6.31, 2.5, 7.12], [6.28, 0.03, 8.82], [8.38, 1.21, 10.54], [6.45, 2.37, 12.55], [8.51, 1.14, 14.44], [6.34, -0.06, 16.31], [6.34, 2.39, 17.83], [8.45, 1.18, 19.61], [6.33, -0.02, 21.23], [8.43, 3.68, 3.76], [10.53, 4.91, 5.39], [8.45, 6.15, 7.12], [8.35, 3.72, 8.75], [10.39, 5.16, 10.54], [8.51, 6.02, 12.54], [10.62, 4.76, 14.45], [8.44, 3.6, 16.23], [8.44, 6.04, 17.83], [10.56, 4.83, 19.61], [8.44, 3.63, 21.22], [4.22, 1.22, 2.62], [2.11, 2.46, 4.49], [2.1, 0.04, 6.25], [4.18, 1.28, 8.08], [3.25, 3.2, 10.66], [2.11, -0.12, 13.41], [2.1, 2.37, 15.2], [4.22, 1.17, 16.97], [2.12, -0.04, 18.69], [2.12, 2.41, 20.47], [4.22, 1.21, 22.34], [6.33, 4.88, 2.62], [4.2, 6.12, 4.5], [4.2, 3.68, 6.22], [6.34, 4.99, 7.99], [4.24, 6.12, 9.84], [4.28, 3.6, 13.33], [4.22, 6.04, 15.19], [6.33, 4.82, 16.96], [4.23, 3.61, 18.67], [4.22, 6.06, 20.47], [6.33, 4.86, 22.34], [8.43, 1.23, 2.61], [6.32, 2.46, 4.5], [6.31, 0.04, 6.29], [8.44, 1.28, 8.04], [6.3, 2.48, 9.82], [6.33, 0.05, 11.47], [6.3, -0.03, 13.79], [6.36, 2.35, 15.14], [8.46, 1.16, 17.0], [6.33, -0.04, 18.75], [6.33, 2.41, 20.47], [8.44, 1.21, 22.34], [10.54, 4.88, 2.62], [8.43, 6.12, 4.5], [8.44, 3.68, 6.26], [10.54, 4.89, 8.08], [8.21, 6.06, 9.88], [8.7, 3.5, 11.31], [8.47, 3.61, 13.63], [8.48, 6.02, 15.12], [10.57, 4.8, 17.0], [8.44, 3.62, 18.73], [8.44, 6.06, 20.47], [10.55, 4.86, 22.34], [2.05, -0.76, 11.18]]}, "notes_on_the_results": {"doubts": ["For S in place of Ru, with one Ru vacancy, in the perfect crystal: its lowest form has an atom on another element's site, and might come apart. Such forms weren't sought systematically, so other cells may have one that was missed. In r²SCAN, at the relaxations' settings, it lies 0.37 eV under the lowest relaxed form with none, from which its barriers would be that much lower.", "For S in place of Ru, with one Ru vacancy, in the perfect crystal: its route in any direction passes a form with an atom on another element's site, and such routes weren't sought systematically."]}, "run_times": ["search for forms and paths on the learned potential PET-MAD (111 atoms): 2,471 s on 16 vCPUs (AMD EPYC).", "r²SCAN relaxations of forms, paths and saddles in the DFT code, 25 runs (111 to 127 atoms): 189 to 1,894 s each on 8 vCPUs (AMD EPYC, Intel Xeon).", "search for forms and paths on the learned potential PET-MAD, 16 runs (111 to 127 atoms): 2 to 554 s each on 8 vCPUs (AMD EPYC, Intel Xeon).", "r²SCAN single point, with a search for lower electronic states, in the DFT code, 9 runs (111 to 112 atoms): 464 to 1,564 s each on 8 vCPUs (AMD EPYC, Intel Xeon).", "PBEsol stresses of the perfect crystal, for its lattice, in the DFT code (2 atoms): 5 s on 16 vCPUs (AMD EPYC).", "PBEsol single point, with a search for lower electronic states, in the DFT code, 3 runs (111 to 112 atoms): 267 to 510 s each on 8 vCPUs (AMD EPYC, Intel Xeon).", "RPBE stresses of the perfect crystal, for its lattice, in the DFT code (2 atoms): 5 s on 16 vCPUs (AMD EPYC).", "RPBE single point, with a search for lower electronic states, in the DFT code, 3 runs (111 to 112 atoms): 218 to 316 s each on 8 vCPUs (AMD EPYC).", "r²SCAN single point, with a search for lower electronic states, in the DFT code, 8 runs (127 to 432 atoms): 32 to 202 s each on one H100.", "PBEsol single point, with a search for lower electronic states, in the DFT code, 2 runs (127 atoms): 20 to 21 s each on one H100.", "RPBE single point, with a search for lower electronic states, in the DFT code, 2 runs (127 atoms): 22 to 24 s each on one H100.", "r²SCAN single point, with a search for lower electronic states, in the DFT code (128 atoms): 28 s on one H200.", "PBEsol single point, with a search for lower electronic states, in the DFT code (128 atoms): 17 s on one H200.", "RPBE single point, with a search for lower electronic states, in the DFT code (128 atoms): 17 s on one H200.", "r²SCAN relaxation (127 atoms): 116 s on 8 vCPUs (AMD EPYC).", "r²SCAN relaxation (431 atoms): 17 s on one H100."]}